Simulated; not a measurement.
{"property": "how strain changes a point defect's energies", "host": "wurtzite ZnO", "formula": "ZnO", "defect": "Br on a site of O", "symbol": "Br_O", "method": "Plane-wave PAW DFT, in a supercell of 140 sites with one k-point away from Γ, Gaussian smearing of 0.01 eV and no symmetry, at 0 K and without vibrations, dispersion or spin–orbit coupling. Each charge starts from its own lowest site, structure and spin, which a search of many sites, rebonded shapes and random moves had found in r²SCAN and HSE06, without strain. HSE06 relaxed the atoms to 0.005 eV/Å without strain, and to 0.01 at each strain of the series. DD-r²SCAN and r²SCAN each moved the atoms again, without strain. Each method has its own lattice and elastic constants, and its cutoff's middle is 510 eV in HSE06, 570 eV in DD-r²SCAN and 570 eV in r²SCAN. DD-r²SCAN is a dielectric-dependent global hybrid on r²SCAN, whose 23.1% of exact exchange is the inverse of r²SCAN's optical permittivity. Each relaxed cell was searched for lower electronic states. A strained one starts from the unstrained structure and magnetic order, so another form may come lower under strain. Dipoles come from the stress less the perfect supercell's, averaged over the defect's own symmetry. Charged formation energies have Kumagai and Oba's correction, with r²SCAN's static permittivity and its slope in the strain. Their dipoles take the band edge's own slope, in place of the program's estimated offset.", "known_error": "Against measurements, and as a share of their mean size, HSE06 missed the volumes of 12 dopants in Si, Ge, GaAs and diamond by 20% on average, the pressure shifts of 16 levels in Si, Ge, GaAs and InP by 19%, and the traceless dipoles of 6 defects in Si and diamond by 26%, with every clear sign right. Most of those levels' shifts are largely the band's own. No other host was checked, and so no oxide or nitride.", "definitions": "Strain and stress are positive in tension. The conventional cell's a lies along x and its b in the plane of x and y, and tensors are listed as xx, yy, zz, yz, xz and xy. The elastic dipole is minus the formation energy's slope in the strain, with the atoms' chemical potentials fixed. The relaxation volume is that energy's slope in the pressure, where 1 Å³ is 6.24 meV/GPa. It's the crystal's change of volume at a fixed number of sites. An atom's listed neighbours are only its nearest, and may leave out bonds that are over about a tenth longer. A charged defect's values depend on where its electrons go, and have the Fermi level tied to the valence band's top unless they name the conduction band. Where a strain splits either edge, dipoles and slopes take its mean, while the series takes the highest valence state and the lowest conduction one. Under biaxial strain the crystal is a film on the named plane with a free face, and under uniaxial stress a bar along the named direction with free sides, both by linear elasticity. The values hold only for the printed form and its copies under the host's symmetry. Any form on an unlike site or along an unlike bond (basal instead of along c, or the reverse) wasn't strained, though it can lie close in energy and have slopes of the other sign.", "notes": [], "host_crystal": {"space_group": "P6_3mc", "a_b_c_Å": {"HSE06": [3.249, 3.249, 5.221], "DD-r²SCAN": [3.226, 3.226, 5.176], "r²SCAN": [3.236, 3.236, 5.211]}, "volume_per_atom_Å3": {"HSE06": 11.94, "DD-r²SCAN": 11.66, "r²SCAN": 11.81}, "bulk_modulus_GPa": {"HSE06": 145, "DD-r²SCAN": 158, "r²SCAN": 150}, "elastic_constants_in_HSE06_GPa": {"C11": 213, "C12": 121, "C13": 105, "C33": 219, "C44": 43, "C66": 46}, "band_gap_eV": {"HSE06": 2.52, "DD-r²SCAN": 3.41, "r²SCAN": 1.26}, "gap_under_pressure_meV_per_GPa": {"HSE06": 16.1, "DD-r²SCAN": 15.4, "r²SCAN": 10.3}, "dipole_to_add_per_unit_charge_for_the_conduction_band_in_HSE06_eV": [1.6, 1.6, 3.6, 0.0, 0.0, 0.0]}, "states": [{"charge": 1, "net_spin_μB": 0, "structure_in_HSE06": {"point_group_within_0.1_Å": "3m", "in_words": "One Br has 4 Zn at 2.46 to 2.51 Å, and lies on a site of O, which in the perfect crystal has 4 neighbours at a mean 1.98 Å. The host's other largest moves are Zn by 0.58 Å, Zn by 0.47 Å, Zn by 0.46 Å and Zn by 0.46 Å.", "nearest_atoms_Å": ["Br 0.00 0.00 0.00", "Zn 2.00 -1.17 0.84", "Zn -1.99 -1.17 0.84", "Zn 0.00 2.31 0.85", "Zn 0.00 -0.01 -2.51"]}, "Bader_charges_and_volumes_in_HSE06": "Br -0.55 e and 25.4 Å³; the perfect host's O -1.31 e and 13.4 Å³; the perfect host's Zn +1.31 e and 10.4 Å³", "elastic_dipole_eV": {"HSE06": [16.5, 16.5, 15.5, 0.0, 0.0, 0.0], "DD-r²SCAN": [17.5, 17.5, 16.5, 0.0, 0.0, 0.0], "r²SCAN": [17.0, 17.0, 16.3, 0.0, 0.0, 0.0]}, "relaxation_volume_Å3": {"HSE06": 17.8, "DD-r²SCAN": 17.3, "r²SCAN": 17.9}, "relaxation_volume_with_the_Fermi_level_at_the_conduction_band_Å3": {"HSE06": 20.4, "DD-r²SCAN": 19.8, "r²SCAN": 19.5}, "slopes_of_the_formation_energy": {"meV_per_%_of_biaxial_strain": {"(0 0 1)": {"HSE06": -181, "DD-r²SCAN": -180, "r²SCAN": -174}}, "meV_per_%_of_strain_under_uniaxial_stress": {"[1 0 0]": {"HSE06": -51, "DD-r²SCAN": -49, "r²SCAN": -46}}}}], "agreement_of_the_methods": "Each of the defect's volumes and slopes has 3 methods. Of the 4 that aren't close to zero, they agree on every sign, and their range is a median 4% of the largest size.", "series_in_HSE06": {"hydrostatic_pressure": {"volume_change_%": [-1.5, 0.0, 1.5], "pressure_GPa": [2.25, 0.0, -2.1], "band_gap_eV": [2.559, 2.524, 2.489], "charge_+1": {"change_in_formation_energy_meV": [244, 0, -237], "the_same_at_the_conduction_band_meV": [279, 0, -272], "mean_distance_from_Br_to_its_4_nearest_Zn_Å": [2.462, 2.473, 2.484]}}, "biaxial_strain_on_(0 0 1)": {"strain_%": [-2.0, -1.0, 0.0, 1.0, 2.0], "stress_GPa": [-4.88, -2.39, 0.0, 2.27, 4.43], "volume_change_per_unit_strain": 1.04, "band_gap_eV": [2.508, 2.519, 2.524, 2.523, 2.516], "rise_of_the_valence_top_beyond_its_mean_slope_meV": [2, 1, 0, 1, 3], "charge_+1": {"change_in_formation_energy_meV": [355, 180, 0, -184, -370], "the_same_at_the_conduction_band_meV": [339, 174, 0, -185, -379], "mean_distance_from_Br_to_its_4_nearest_Zn_Å": [2.456, 2.464, 2.473, 2.483, 2.494]}}, "uniaxial_stress_along_[1 0 0]": {"strain_%": [-1.0, 0.0, 1.0], "stress_GPa": [-1.33, 0.0, 1.3], "volume_change_per_unit_strain": 0.29, "band_gap_eV": [2.506, 2.524, 2.507], "rise_of_the_valence_top_beyond_its_mean_slope_meV": [17, 0, 16], "charge_+1": {"change_in_formation_energy_meV": [66, 0, -36], "the_same_at_the_conduction_band_meV": [48, 0, -53], "mean_distance_from_Br_to_its_4_nearest_Zn_Å": [2.47, 2.473, 2.475]}}}, "run_times": ["HSE06 relaxation and search for lower states of the perfect supercell, in the DFT code (140 atoms): 24 s on one H200.", "HSE06 relaxation and search for lower states, in the DFT code (140 atoms): 26 s on one H100.", "HSE06 relaxations and searches for lower states under strain of the perfect supercell, in the DFT code (140 atoms): 40 s on one H100.", "HSE06 relaxations and searches for lower states under strain of the perfect supercell, in the DFT code, 2 runs (140 atoms): 40 to 72 s each on one H200.", "HSE06 relaxations and searches for lower states under strain, in the DFT code (140 atoms): 157 s on one H100.", "DD-r²SCAN relaxation and search for lower states of the perfect supercell, in the DFT code (140 atoms): 31 s on one H200.", "DD-r²SCAN relaxation and search for lower states, in the DFT code (140 atoms): 35 s on one H100.", "r²SCAN relaxation and search for lower states of the perfect supercell, in the DFT code (140 atoms): 112 s on 8 vCPUs (AMD EPYC).", "r²SCAN relaxation and search for lower states, in the DFT code (140 atoms): 157 s on 8 vCPUs (AMD EPYC 9755)."]}